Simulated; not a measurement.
{"film": "amorphous Ga–Zn oxide (Ga:Zn = 5:1)", "defect": "an added N₂ molecule", "series": "N₂ molecules in amorphous Ga–Zn oxide (Ga:Zn = 5:1), from site to site", "method": "Plane-wave PAW DFT in our DFT code, at the one k-point (¼, ¼, ¼) and at the film's own fixed lattice. r²SCAN found the structures, with the middle of a smooth cutoff at 330 eV in the searches and then at 540 eV. HSE06, DD-PBE0 and HISS are single points at those structures, at 510 eV. DD-PBE0 has 1/ε∞ = 0.309 of exact exchange, by the film's calculated ε∞, and HISS is a double range-separated hybrid. An even number of electrons was relaxed without spin, and then tested for a lower magnetic state in r²SCAN, but not in the hybrids. \"HSE06, relaxed\" is no single point, but has each structure converged again in HSE06. At each charge DFT relaxed starting structures about the site. Where a first round of those gave a form of the wanted sort, with an even number of electrons, a learned potential proposed more. The lowest form of that sort was taken, which needn't be the lowest in the cell. Where hops were searched, it then settled, step by step, into any lower minimum that it reaches with its charge kept, either over less than 0.2 eV or, if that minimum is no hop away, by a way no higher than its lowest hop. The film wasn't annealed about it. Only whole, neutral N₂ was searched. The first starts lay within about 3.5 Å of the chosen O, and were followed wherever they relaxed to. No dispersion correction was added, which would lower a molecule's energy in the film. Its turning and rattling are treated as harmonic vibrations, which is crude in a wide void. A formation energy counts from the free molecule at rest. The edges are from a 2×2×2 mesh through Γ. Electrons that spread over more than a quarter of the atoms are the band's, and give no value. Atoms' charges and spins, lengths and harmonic wavenumbers are r²SCAN's, the last with all but the defect's own atoms held. A free energy adds the ideal gases, those atoms' modes and an O₂'s spin states, less the chosen O's three modes for each O of the film that those atoms include or replace, and no other change in the film's vibrations or edges. To see whether the glass itself had relaxed, each of r²SCAN's forms was undone and relaxed, which can miss a gain. A form one hop away wasn't, and may include one. It's the end of a hop that was recorded, and others may end lower. In, Ga and Zn count as bonded to O, F or N within 2.65, 2.35 and 2.5 Å, and to Cl within 0.35 more. Two anions are bonded within 2.1 Å, or 2.3 with Cl. A metal's count of O leaves out an added O₂. Its bond to O is broken or made if it passes that length by 0.15 Å on both sides. Coordinates are in Å from the middle of the defect's anions, or from the O that has most of a lone hole, as are a form's distances to the chosen site and to other forms. The film's change leaves out any atom that is added or taken out, with its bonds.", "film's_making": "The film is modelled by 8 cubic, periodic and stoichiometric cells of 174 atoms, with no surface and no hydrogen of their own. A learned potential cooled each from a melt, at 10 K/ps from 1,900 to 700 K, at no pressure. r²SCAN relaxed the cells to zero pressure, though a cube keeps a shear stress of about 1 GPa, and aged them: it put a vacancy (neutral, and +2) or a proton at each O, or a hydride beside each metal atom, relaxed, undid that and relaxed again, and kept any form that was over 0.04 eV lower with no O–O or metal–metal bond. A wider search can still find lower ones. A sputtered or ALD film isn't made so, and its structure may differ.", "known_errors": "At 30 sites of ten such defects in three compositions, r²SCAN's search was repeated with up to twice the starts and other random shakes. Of their 55 forms, 51 kept their energy within 0.05 eV. The other four differed by 0.3 to 0.5 eV (20 to 35% of r²SCAN's mean gap), two each way, so a search can miss a lower form. In cells four times as large, relaxed again in r²SCAN at the lower cutoff and with no new search, 55 formation energies moved by 0.13 eV, and 39 levels by 0.12 (root mean squares; both about 9% of that gap). Those of charged added O, of two holes and of two trapped electrons moved by up to 0.5. At the same structures, 16 r²SCAN levels differed in VASP by 0.04 eV, and 47 formation energies by 0.08 (root mean squares; 3 and 6% of that gap).", "lab_check": "No energy or level of this defect in an amorphous film was compared with a measurement, so those and their trends with composition are unchecked.", "cell": {"atoms": "Ga60 Zn12 O102", "side_Å": 12.83, "film's_density_g/cm³": 5.2}, "site": "cell 5, site 137, an O that was chosen beside its cell's widest void", "cell's_gap_eV": {"r²SCAN": 2.24, "HSE06": 3.39, "DD-PBE0": 4.71, "HISS": 4.43, "HSE06, relaxed": 3.41}, "charges": [{"charge": "0", "starting_structures": "27", "it_is": "an N₂ molecule", "bonds": ["N–N at 1.094 Å"], "its_anions": [{"atom": "N", "its_metals_(and_how_many_O_each_has)": "none", "Bader_charge_e": -0.08}, {"atom": "N", "its_metals_(and_how_many_O_each_has)": "none", "Bader_charge_e": 0.0}], "from_the_chosen_site_Å": 2.26, "film's_change": {"furthest_move": "O by 0.49 Å", "bonds_broken": "1 Ga–O and 1 Zn–O", "bonds_made": "2 Ga–O"}, "atoms_within_3.5_Å_xyz": "N -0.45 0.07 -0.30; N 0.45 -0.07 0.30; O -0.22 -2.21 1.30; O 1.75 2.09 -0.04; O 2.17 -0.15 -1.73; O -0.43 0.44 2.80; O -1.18 2.66 0.13; Ga 1.66 1.56 -1.87; Ga 0.35 -1.21 2.74; Zn -1.64 1.76 1.83; Ga 1.20 -1.48 -2.36; O -0.66 -1.22 -2.75; Ga -1.38 0.53 -2.81; O 0.00 1.77 -2.66; O -2.96 -1.03 0.80; Ga -1.91 -2.55 0.81; O 0.74 -2.96 -1.34; O -2.75 1.01 -1.66; Ga 0.44 3.44 -0.01", "its_own_atoms'_wavenumbers_cm⁻¹": [2384, 302, 240, 219, 188, 148], "formation_energy_eV": {"r²SCAN": 1.24, "HSE06": 1.6, "DD-PBE0": 1.55, "HISS": 1.49, "HSE06, relaxed": 1.6}, "to_add_for_a_free_energy_eV": {"against": "1 bar of N₂", "100 °C": 0.62}}], "note_on_the_runs": "A run of rough relaxations has up to four, with the time of all and the steps of the longest.", "run_times": ["rough r²SCAN relaxations of a search, in our DFT code, 9 runs (174 to 176 atoms): 91 to 1,000 s each on 4 vCPUs (AMD EPYC).", "relaxations with a learned potential, and not DFT (176 atoms): 9 s on one shared H100.", "r²SCAN relaxation and single point, in our DFT code, 3 runs (174 to 176 atoms): 148 to 658 s each on 8 vCPUs (AMD EPYC, Intel Xeon).", "single points in HSE06, DD-PBE0, HISS, with the search for lower states, in our DFT code, 2 runs (174 to 176 atoms): 39 to 43 s each on one H100.", "HSE06 relaxation and single point, in our DFT code, 2 runs (174 to 176 atoms): 23 to 24 s each on one H100.", "r²SCAN force constants by finite differences, in our DFT code, 2 runs (174 to 176 atoms): 404 to 405 s each on 8 vCPUs (AMD EPYC, Intel Xeon).", "the molecule N₂ in each method, with its modes, in our DFT code (2 atoms): 217 s on 8 vCPUs (AMD EPYC).", "single points in r²SCAN, HSE06, DD-PBE0, HISS, with the search for lower states, in our DFT code (174 atoms): 126 s on one H100.", "single points in HSE06, with the search for lower states, in our DFT code (174 atoms): 47 s on one H100."]}